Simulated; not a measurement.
{"formula": "Na3LiAt4", "space_group": "Cmmm", "property": "relaxed structure and formation energy", "method": {"name": "r²SCAN+rVV10", "program": "our DFT code", "known_error": "On compounds with a large volume per atom in our tests, it missed measured formation enthalpies by 0.06 eV per atom and volumes by 1.7% on average."}, "notes": ["A learned potential took the relaxation's first steps, and DFT finished it. No distortion of lower symmetry was looked for, except any that an order of spins or orbitals brings, so the crystal may be unstable against one.", "The values with spin–orbit coupling rest on a further run, with no atom moved. All the others leave it out. In our tests on six compounds, our DFT code and VASP differed by 0.01 eV per atom on average in the coupling's effect on the formation energy.", "The hull is built from a list of measured and predicted phases of these elements, in the same method. Most of those were relaxed by a learned potential and then loosely by DFT, which in a few left the potential's cell as it was.", "A label such as Na1 counts that element's sites, in the structure's order.", "The formation energy is relative to bcc Na, bcc Li and solid At₂ (a calculated form, as the solid has never been made).", "Nearly all the compounds of At from which the hull is built are copies of like elements' compounds, so a missing competing phase is likelier than usual.", "Spin–orbit coupling, left out unless a result names it, is strong in At. In our r²SCAN tests it raised four astatides' formation energies by 0.2 eV per At atom, lowered KAtF₄'s by as much, and narrowed the astatides' gaps by up to 0.9 eV.", "Astatine has no stable isotope, so this crystal is radioactive.", "The gap in r²SCAN+rVV10 is typically 20 to 30% too narrow, by our tests.", "With spin–orbit coupling a gap in r²SCAN+rVV10 is usually too narrow, so it needn't be nearer the real one than the gap without."], "values": {"formation_energy_eV_per_atom": -1.225, "energy_above_hull_meV_per_atom": 7, "band_gap_eV": 3.23, "gap_is_direct": true, "least_direct_gap_eV": 3.23, "density_g_per_cm3": 5.57, "volume_Å3_per_atom": 34.15, "magnetic_order": "none", "formation_energy_with_spin_orbit_eV_per_atom": -1.11, "band_gap_with_spin_orbit_eV": 2.34, "least_direct_gap_with_spin_orbit_eV": 2.34, "dimensions_of_bonding": 3, "is_polar": false, "nearest_neighbours_Å": {"Li–At": 3.17, "Na–At": 3.25}, "neighbours": {"Na1": "6 At at 3.32 Å [NaAt₆ octahedron]", "Na2": "6 At at 3.25 Å [NaAt₆ octahedron]", "Li": "6 At at 3.17 Å [LiAt₆ octahedron]", "At1": "2 Li at 3.17 Å and 4 Na (2 at 3.25 and 2 at 3.32 Å)", "At2": "1 Li at 3.17 Å and 5 Na (4 at 3.25 and 1 at 3.32 Å)"}, "lowest_mixture_of_other_formulas": [{"formula": "NaAt", "space_group": "Fm-3m", "share_of_atoms": 0.75, "formation_energy_eV_per_atom": -1.26, "structure_is_by_analogy": true}, {"formula": "LiAt", "space_group": "P6_3/mmc", "share_of_atoms": 0.25, "formation_energy_eV_per_atom": -1.147, "structure_is_by_analogy": true}], "energy_above_that_mixture_meV_per_atom": 7}, "structure": {"cell": {"a": 9.193, "b": 12.975, "c": 4.58}, "sites": [["Na", "2a", 0, 0, 0], ["Na", "4f", 0.25, 0.25, 0.5], ["Li", "2b", 0.5, 0, 0], ["At", "4h", 0.2612, 0, 0.5], ["At", "4i", 0, 0.256, 0]], "relaxed_in": "r²SCAN+rVV10", "before_relaxation": {"source": "a guess, made by putting other elements into another crystal's structure, with its cell estimated from like compounds, by learned potentials and a fit to DFT's volumes", "space_group": "Cmmm", "cell": {"a": 9.263, "b": 13.052, "c": 4.611}, "sites": [["Na", "2a", 0, 0, 0], ["Na", "4f", 0.25, 0.25, 0.5], ["Li", "2b", 0.5, 0, 0], ["At", "4h", 0.2645, 0, 0.5], ["At", "4i", 0, 0.2613, 0]]}}, "notes_on_the_results": {"notes": ["Another structure of this formula, one built by analogy in space group Cmcm, lies 45 meV per atom above the crystal.", "The relaxed crystal is itself among the listed phases, one built by analogy with a form of Na₃LiI₄.", "No moments survive from a start with parallel spins.", "The band gap is direct, at Γ."]}, "run_times": {"relaxation_and_ground_state": ["The learned potential PET-MAD, first guess at the structure, which DFT may not use (8 atoms): 22 s on 4 vCPUs (AMD EPYC).", "Our DFT code, r²SCAN+rVV10 single point, 3 runs (8 atoms): from 18 s (32 k-points) to 46 s (32 k-points, spin-polarised) on 4 vCPUs (Intel Xeon), summing to 91 s.", "Our DFT code, r²SCAN+rVV10 relaxation (8 atoms, 32 k-points, 17 steps): 4.0 min on 4 vCPUs (Intel Xeon).", "Our DFT code, r²SCAN+rVV10 single point with band energies, 2 runs (8 atoms, 32 k-points): 22 s (bands at 5 k-points) and 37 s (bands at 63 k-points) on 4 vCPUs (Intel Xeon).", "Our DFT code, r²SCAN+rVV10+SOC single point with band energies, 2 runs (8 atoms, 32 k-points): 25 s (bands at 11 k-points) and 3.8 min (with a search for the band edges over many further k-points) on 16 vCPUs (Intel Xeon).", "Together these used 95 vCPU-minutes."]}}